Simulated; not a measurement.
{"formula": "Ag2MnGeS4", "space_group": "Pna2_1", "property": "effective masses", "method": {"name": "r²SCAN without spin–orbit coupling or phonons, as the bare bands' conductivity masses, averaged over each edge's carriers at 300 K", "program": "The DFT code and BoltzTraP2 26.3.1", "known_error": "We have no test on magnets, whose masses depend strongly on the functional."}, "notes": ["A carrier's mass is the harmonic mean over directions.", "The distance to the next band is the least at one k-point, among the states within 0.1 eV of the edge.", "The moments are held in their order, which a real crystal may have lost at 300 K. Another order, even of nearly the same energy, can halve or double a heavy mass.", "The remaining notes are on the crystal's structure and ground state.", "r²SCAN can choose the wrong magnetic order, or give one to a crystal that really has none."], "caution": "The crystal's structure or ground state is in some doubt; see the notes after the results.", "values": {"electron_mass_mₑ": 0.31, "electron_masses_by_direction_mₑ": {"along b": 0.28, "along c": 0.3, "along a": 0.34}, "electron_density_of_states_mass_mₑ": 0.29, "effective_density_of_conduction_states_at_300_K_per_cm3": 3.9e+18, "conduction_bottom_at": "Γ", "distance_to_the_next_conduction_band_of_its_spin_eV": 0.38, "hole_mass_mₑ": 1.5, "hole_masses_by_direction_mₑ": {"along b": 0.73, "along c": 1.6, "along a": 12}, "hole_density_of_states_mass_mₑ": 2.0, "effective_density_of_valence_states_at_300_K_per_cm3": 7.1e+19, "valence_top_at": "Γ", "distance_to_the_next_valence_band_of_its_spin_eV": 0.0}, "structure": {"cell": {"a": 13.54, "b": 7.969, "c": 6.56}, "sites": [["Ag", "4a", 0.0746, 0.2415, 0], ["Ag", "4a", 0.1601, 0.9904, 0.4867], ["Mn", "4a", 0.1613, 0.4852, 0.4991], ["Ge", "4a", 0.0901, 0.737, 0.0037], ["S", "4a", 0.0659, 0.2468, 0.6117], ["S", "4a", 0.0962, 0.7295, 0.6641], ["S", "4a", 0.1635, 0.5104, 0.1314], ["S", "4a", 0.1668, 0.9713, 0.1046]], "relaxed_in": "r²SCAN", "starting_structure": "a guess, made by putting other elements into another crystal's structure, and relaxing or resizing it with learned potentials"}, "ground_state": {"method": "r²SCAN", "program": "dft", "energy_above_hull_meV_per_atom": 0, "magnetic_order": "antiferromagnetic"}, "notes_on_the_results": {"notes": ["The remaining notes are on the crystal's structure and ground state.", "Without a U, the gap in r²SCAN of a compound with moments on an open d shell can be several times too narrow."]}, "run_times": {"this_property": ["r²SCAN single point with band energies, 8 runs (32 atoms, 60 k-points, spin-polarised): from 47 s (bands at 30 k-points) to 17 min (bands at 241 k-points) on 16 vCPUs, summing to 45 min.", "BoltzTraP2, band interpolation and Boltzmann transport (32 atoms, 16 bands, 516 irreducible k-points): 12 s on 4 vCPUs (Intel Xeon).", "Together these used 12 vCPU-hours."]}}